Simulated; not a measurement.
{"title": "Ordered monolayers of R–PO(OH)₂ (R = dodecyl) on bare Ag(111)", "method": "Plane-wave PAW DFT in VASP 6.6.1, at 0 K with no vibrations. rev-vdW-DF2 relaxed the structures, and r²SCAN+rVV10, optB88-vdW and BEEF-vdW are single points on those. The three vdW-DFs use VASP's recommended PAW datasets at 500 eV, and r²SCAN+rVV10 harder ones at 600 eV. The single points have real-space projectors, a dipole correction and on a metal a finer mesh of k-points than the relaxations. Smearing is Gaussian, of 0.15 eV on a metal and otherwise 0.03, and energies are extrapolated to none. At each density, rigid molecules with extended chains were packed from random starts, the learned potential PET-MAD-S with D3 relaxed and varied the best of those, and DFT relaxed the lowest few. The free molecule is the lowest of up to four conformers, with its chain extended. A second search on the potential began from the lowest arrangements of the heads and their protons that it had found with ethyl tails.", "known_errors": "This kind of calculation missed our marks against measured monolayers, each of which was compared at its measured density, or else at the one with the lowest energy per molecule. For 33 layers the change of work function was off by 0.5 to 0.6 eV (69 to 87%, by the functional), mostly too negative, which is about as poor as guessing one value. Only 8 of those were measured from a clean face, and there rev-vdW-DF2 was off by 0.4 eV (56%). The tilts of 22 were off by 23° (109%), mostly too large. The thicknesses of 13 were off by 18%, and the densities of 18 by 19%, both mostly too small. The energies are unchecked. A second, harder search of 55 random layers found a packing over 0.1 eV lower for 3 of them, by up to 0.3 eV (16%). It moved their changes of work function, which depend strongly on the packing, by about 0.14 eV (12%) on average, and by up to 1.6 eV. Finer k-points moved 16 layers' energies by at most 0.02 eV (0.3% on average). The layer is a perfect crystal with at most three molecules in its cell, on a flat face. So small a cell can space the heads unevenly, which overstates a layer's crowding. A real layer has disordered chains, domains and pinholes, and may rebuild the face, as thiolates do on Cu, Ag and Au by binding adatoms. The search started from the stated form of the head, with acidic protons free to move, so another form may be lower. No barrier to forming the layer, or to its falling apart, was calculated. The energies leave out the entropy that a gas loses on binding, and any solvent, so they don't by themselves say which density forms. ", "face": {"name": "bare Ag(111)", "made": "The slab was cut from the bulk crystal, with 4 atomic layers. The lowest 2 are held at the bulk's places. It keeps the lattice constants of r²SCAN+rVV10, and was relaxed again in each layer's own cell."}, "molecule": {"formula": "C₁₂H₂₇O₃P", "smiles": "OP(=O)(O)CCCCCCCCCCCC", "R": "dodecyl"}, "equation": "R–PO(OH)₂ → RPO₃H* + ½ H₂", "notation": "* marks what is on the face, and a negative energy is downhill from the clean face and the gas. A tilt is from the face's normal, and the thickness runs from the clean face's highest atom to each molecule's highest, both other than H, and is averaged over the cell's molecules. The change of work function is that of the vacuum level over the face, against that under the slab.", "layers": [{"molecules_per_nm²": 4.63, "area_per_molecule_Å²": 21.6, "molecules_in_the_cell": 1, "k_points": "10×10", "energy_of_the_equation_per_molecule_eV": {"rev-vdW-DF2": -1.96, "r²SCAN+rVV10": -2.29, "optB88-vdW": -2.54, "BEEF-vdW": -1.31}, "energy_per_area_in_rev-vdW-DF2_eV_per_nm²": -9.1, "change_of_work_function_eV": {"rev-vdW-DF2": -0.81, "r²SCAN+rVV10": -0.72, "optB88-vdW": -0.78, "BEEF-vdW": -0.57}, "work_function_of_the_clean_slab_eV": {"rev-vdW-DF2": 4.77, "r²SCAN+rVV10": 4.53, "optB88-vdW": 4.79, "BEEF-vdW": 4.65}, "tilt_of_each_tail_degrees": [38], "thickness_Å": 15.4, "gauche_bonds_within_the_cell's_tails": 0, "each_molecule's_bonds_to_the_face_Å": ["O–Ag 2.20, O–Ag 2.29"], "packings_relaxed_with_the_potential": 225, "DFT's_other_packings_above_it_eV_per_molecule": [0.0, 0.03]}, {"molecules_per_nm²": 3.97, "area_per_molecule_Å²": 25.2, "molecules_in_the_cell": 2, "k_points": "4×9", "energy_of_the_equation_per_molecule_eV": {"rev-vdW-DF2": -2.05, "r²SCAN+rVV10": -2.34, "optB88-vdW": -2.6, "BEEF-vdW": -1.53}, "energy_per_area_in_rev-vdW-DF2_eV_per_nm²": -8.1, "change_of_work_function_eV": {"rev-vdW-DF2": -0.55, "r²SCAN+rVV10": -0.5, "optB88-vdW": -0.52, "BEEF-vdW": -0.35}, "work_function_of_the_clean_slab_eV": {"rev-vdW-DF2": 4.8, "r²SCAN+rVV10": 4.56, "optB88-vdW": 4.81, "BEEF-vdW": 4.67}, "tilt_of_each_tail_degrees": [44, 46], "thickness_Å": 14.0, "gauche_bonds_within_the_cell's_tails": 0, "each_molecule's_bonds_to_the_face_Å": ["O–Ag 2.32, O–Ag 2.37", "O–Ag 2.33, O–Ag 2.39, O–Ag 2.43, O–Ag 2.44"], "packings_relaxed_with_the_potential": 240, "DFT's_other_packings_above_it_eV_per_molecule": [0.0, 0.06, 0.07, 0.18]}, {"molecules_per_nm²": 3.47, "area_per_molecule_Å²": 28.8, "molecules_in_the_cell": 1, "k_points": "7×8", "energy_of_the_equation_per_molecule_eV": {"rev-vdW-DF2": -1.99, "r²SCAN+rVV10": -2.27, "optB88-vdW": -2.53, "BEEF-vdW": -1.49}, "energy_per_area_in_rev-vdW-DF2_eV_per_nm²": -6.9, "change_of_work_function_eV": {"rev-vdW-DF2": -0.59, "r²SCAN+rVV10": -0.55, "optB88-vdW": -0.57, "BEEF-vdW": -0.4}, "work_function_of_the_clean_slab_eV": {"rev-vdW-DF2": 4.81, "r²SCAN+rVV10": 4.57, "optB88-vdW": 4.82, "BEEF-vdW": 4.68}, "tilt_of_each_tail_degrees": [53], "thickness_Å": 12.4, "gauche_bonds_within_the_cell's_tails": 0, "each_molecule's_bonds_to_the_face_Å": ["O–Ag 2.34, O–Ag 2.35, O–Ag 2.51"], "packings_relaxed_with_the_potential": 236, "DFT's_other_packings_above_it_eV_per_molecule": [0.0, 0.03, 0.13]}], "between_the_densities": {"molecules_per_nm²_with_the_lowest_energy_per_molecule": {"rev-vdW-DF2": 3.97, "r²SCAN+rVV10": 3.97, "optB88-vdW": 3.97, "BEEF-vdW": 3.97}, "one_density_is_within_0.05_eV_of_the_lowest_in_every_method": true, "energy_of_each_added_molecule_eV": {"from 3.47 to 3.97 per nm²": {"rev-vdW-DF2": -2.5, "r²SCAN+rVV10": -2.9, "optB88-vdW": -3.1, "BEEF-vdW": -1.8}, "from 3.97 to 4.63 per nm²": {"rev-vdW-DF2": -1.4, "r²SCAN+rVV10": -1.9, "optB88-vdW": -2.2, "BEEF-vdW": 0.0}}, "note": "An added molecule's energy is a small difference between two layers, which magnifies their errors several times."}, "structure_of_one_layer": {"molecules_per_nm²": 4.63, "cell_Å": [[-4.324, 2.496, 0.0], [0.0, -4.993, 0.0], [0.0, 0.0, 48.0]], "atoms_Å": ["Ag -1.44 -0.83 1.00 held", "Ag 0.00 -1.66 3.35 held", "Ag -2.88 0.00 5.74", "Ag -1.45 -0.83 8.08", "Ag -2.88 1.66 1.00 held", "Ag -1.44 0.83 3.35 held", "Ag 0.00 -0.01 5.73", "Ag -2.88 1.66 8.10", "Ag 0.00 -3.33 1.00 held", "Ag -2.88 -1.66 3.35 held", "Ag -1.45 -2.49 5.73", "Ag 0.01 -3.31 8.03", "O -4.56 -0.94 10.21", "P -4.54 -2.31 10.86", "O -5.56 -3.33 10.37", "O -3.05 -2.94 10.66", "C -4.77 -2.06 12.64", "C -3.75 -1.09 13.25", "C -4.17 -0.62 14.65", "C -3.18 0.34 15.30", "C -3.64 0.85 16.66", "C -2.66 1.81 17.32", "C -3.13 2.33 18.68", "C -2.15 3.29 19.35", "C -2.64 3.79 20.71", "C -1.66 4.75 21.39", "C -2.14 5.23 22.76", "C -1.15 6.17 23.45", "H -2.33 -2.25 10.68", "H -5.79 -1.66 12.73", "H -4.75 -3.04 13.15", "H -3.63 -0.22 12.58", "H -2.76 -1.58 13.30", "H -4.32 -1.50 15.31", "H -5.16 -0.13 14.57", "H -3.01 1.20 14.62", "H -2.20 -0.16 15.40", "H -3.82 -0.01 17.34", "H -4.62 1.35 16.55", "H -2.47 2.67 16.65", "H -1.68 1.31 17.44", "H -3.32 1.47 19.35", "H -4.11 2.83 18.56", "H -1.97 4.15 18.68", "H -1.17 2.79 19.47", "H -2.84 2.93 21.37", "H -3.62 4.30 20.58", "H -1.47 5.62 20.74", "H -0.68 4.24 21.51", "H -3.12 5.75 22.64", "H -2.34 4.36 23.41", "H -1.53 6.51 24.43", "H -0.95 7.06 22.83", "H -0.19 5.66 23.62"]}, "run_times": ["rev-vdW-DF2 relaxation of a molecule in VASP, with the learned potential PET-MAD-S choosing the steps, 4 runs (43 atoms): 391 to 605 s each on 32 vCPUs (AMD EPYC, Intel Xeon).", "single points of a molecule in VASP, in rev-vdW-DF2, optB88-vdW, BEEF-vdW (43 atoms): 412 s on 32 vCPUs (AMD EPYC).", "single points of a molecule in VASP, in r²SCAN+rVV10 (43 atoms): 683 s on 32 vCPUs (AMD EPYC).", "rev-vdW-DF2 relaxation of a molecule in VASP, with the learned potential PET-MAD-S choosing the steps (2 atoms): 160 s on 8 vCPUs (AMD EPYC).", "single points of a molecule in VASP, in rev-vdW-DF2, optB88-vdW, BEEF-vdW (2 atoms): 206 s on 8 vCPUs (AMD EPYC).", "single points of a molecule in VASP, in r²SCAN+rVV10 (2 atoms): 183 s on 8 vCPUs (AMD EPYC).", "search over packings with the learned potential PET-MAD-S and D3, 12 runs (24 to 58 atoms): 135 to 533 s each on 16 vCPUs (AMD EPYC, Intel Xeon).", "rev-vdW-DF2 relaxation in VASP, with the learned potential PET-MAD-S choosing the steps, 15 runs (54 to 112 atoms): 658 to 8,126 s each on 32 vCPUs (AMD EPYC, Intel Xeon).", "rev-vdW-DF2 relaxation in VASP, with the learned potential PET-MAD-S choosing the steps, 7 runs (12 to 28 atoms): 381 to 912 s each on 16 vCPUs (AMD EPYC, Intel Xeon).", "single points in VASP, in rev-vdW-DF2, optB88-vdW, BEEF-vdW, 4 runs (54 to 112 atoms): 1,371 to 2,713 s each on 32 vCPUs (AMD EPYC, Intel Xeon).", "single points in VASP, in r²SCAN+rVV10, 6 runs (12 to 112 atoms): 1,466 to 8,456 s each on 32 vCPUs (AMD EPYC).", "single points in VASP, in rev-vdW-DF2, with spin, 3 runs (54 to 112 atoms): 469 to 1,092 s each on 32 vCPUs (AMD EPYC).", "single points in VASP, in rev-vdW-DF2, optB88-vdW, BEEF-vdW, 4 runs (12 to 28 atoms): 1,543 to 3,777 s each on 16 vCPUs (AMD EPYC, Intel Xeon).", "search over packings with the learned potential PET-MAD-S and D3, 6 runs (52 to 112 atoms): 248 to 715 s each on 32 vCPUs (AMD EPYC, Intel Xeon)."]}